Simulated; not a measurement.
{"material": "I4/mmm Bi₂O₂Se(103) on F-43m GaSb(110)", "family": "junctions of semiconductors and insulators", "design": {"substrate": "GaSb", "film": "Bi2O2Se", "fit": 1}, "method": "One abrupt interface between two stoichiometric slabs in vacuum, at 0 K, with the film strained to the substrate. Indices are on the axes of each space group's standard setting. Each crystal was relaxed beforehand in r²SCAN+rVV10 in VASP. The learned potential PET-MAD ranked its faces and endings, and with D3 chose the arrangement, and but for magnetic metals and some other magnets set the film's thinning and inner displacements and each slab's far face, which DFT holds as they are. r²SCAN+rVV10 in our DFT code (PAW, 480 eV, dipole correction) relaxed up to 6 Å on each side of the interface, and the same atoms of each slab alone, for up to three pairs of endings. The values are those of the pair with the highest work of separation less the cost of its two cuts, which is the potential's less what the bare slabs gain in DFT. Band edges are those of the unstrained bulk crystals in HSE06, plus any spin–orbit shift, lined up by the atoms' potentials in each slab's middle, and followed to the interface along any field there. The spin–orbit shifts of Bi₂O₂Se are HSE06's own, on that build. They're how far the whole zone's edges move, against the mean potential, when the coupling is turned on. The spin–orbit shifts of GaSb are from r²SCAN in VASP.", "check_against_measurements": {"summary": "The valence offsets were compared with published measurements on 103 pairs, whatever face was measured, and the conduction offsets on 40, many of them derived from measured gaps. They were 0.91 and 0.93 eV off (root mean square). Half of the valence offsets were within 0.38 eV, but 19 missed by over 1 eV, and the worst by 3.9 eV. Sorted afterwards, those with a face that is said to be made neutral by a partly filled plane, or with a warning of a field, did no better than predicting no change, and those with a gap of over 6 eV were about 1.2 eV off. The work and the dipole are unchecked. About a fifth of the library was added after this comparison: most of its magnets, ordered alloys and semimetals, every crystal of over 24 atoms, and those with Pr, Nd or a noble gas.", "properties": {"valence offset": {"bar": "missed, with a mean error in a change of 0.92 eV, against a bar of 0.35 and 1.76 for predicting no change", "least_change_taken_as_resolved": "0.95 eV"}, "conduction offset": {"bar": "missed, with a mean error in a change of 0.70 eV, against a bar of 0.35 and 1.42 for predicting no change", "least_change_taken_as_resolved": "0.95 eV"}}}, "known_limit": "Our DFT code often warns that a k-mesh, which is shifted off Γ, lacks the crystal's symmetry. For 107 bulk crystals with that warning, the HSE06 gaps were within 0.1 eV of VASP's. Its effect on the slabs is untested.", "warnings": ["Nothing tests how far the two crystals would react in time, or whether this interface could be grown. Other faces, endings or oxygen contents can give very different values."], "caution": "Some of these results are doubtful; see the notes after them.", "substrate": {"formula": "GaSb", "space_group": "F-43m", "lattice_lengths_A": [6.11, 6.11, 6.11], "face": "(110)", "cells_in_the_ending": 1, "outer_planes_before_relaxing": "GaSb, GaSb at 2.2 Å", "on_the_relaxed_bare_face": "each element's outermost atom lies at a depth of 0.0 Å for Sb and 0.8 Å for Ga", "hse06_gap_eV": 0.61, "r2scan_rvv10_gap_without_spin_orbit_coupling_eV": 0.49, "spin_orbit_coupling_included": true, "bare_ionisation_energy_eV": 4.55, "bare_electron_affinity_eV": 3.94}, "film": {"formula": "Bi2O2Se", "space_group": "I4/mmm", "lattice_lengths_A": [3.884, 3.884, 12.224], "face": "(103)", "cells_in_the_ending": 1, "outer_planes_before_relaxing": "O, BiSe at 0.6 Å, Bi at 0.9 Å, O at 1.4 Å", "on_the_relaxed_bare_face": "each element's outermost atom lies at a depth of 0.0 Å for O, 0.5 Å for Bi and 0.8 Å for Se", "note": "The lattice lengths are the unstrained crystal's, and the bare levels the strained film's.", "hse06_gap_eV": 0.86, "r2scan_rvv10_gap_without_spin_orbit_coupling_eV": 0.85, "spin_orbit_coupling_included": true, "bare_ionisation_energy_eV": 5.33, "bare_electron_affinity_eV": 4.47}, "fit": "3 cells of Bi₂O₂Se(103) on 4 of GaSb(110), with [3-3-1] along [1-1-1], in 105.6 Å² and 208 atoms; the film is strained by +4.9% and +2.3% in the plane and −3.0% along its normal", "values": {"valence_offset_eV": null, "conduction_offset_eV": null, "work_of_separation_J_per_m2": 0.67, "shortest_distance_across_A": 1.88, "interface_dipole_eV": null, "alignment": null}, "standard_errors": {"valence_offset_eV": null, "conduction_offset_eV": null, "interface_dipole_eV": null}, "definitions": {"valence_offset_eV": "The film's valence edge less the substrate's.", "conduction_offset_eV": "The film's conduction edge less the substrate's.", "work_of_separation_J_per_m2": "The energy to part the interface into two relaxed slabs, with the film still strained.", "shortest_distance_across_A": "The shortest distance between an atom of the substrate and one of the film.", "interface_dipole_eV": "How far joining raises the film's levels against the substrate's, from where a common vacuum level puts them.", "standard_errors": "Rough allowances for tied endings, a field in a slab, charge in r²SCAN's bands or a semimetal's gap on the k-mesh. They aren't statistical, and leave out the method's own error."}, "search": ["the learned potential PET-MAD, with D3's dispersion, relaxed 32 placings, and has a work of separation of 0.69 J/m² for this one", "GaSb ends, before relaxing and in one cell of its face, in GaSb, GaSb at 2.2 Å", "Bi₂O₂Se ends, before relaxing and in one cell of its face, in O, BiSe at 0.6 Å, Bi at 0.9 Å, O at 1.4 Å"], "other_endings": [], "bonding": "shortest distance across 1.88 Å (O–Ga, the film's atom first); contacts within 1.17 times their covalent radii and 0.7 Å of both atoms' shortest: O–Ga 1.9 per nm² at 1.88–1.93 Å, Se–Ga 1.9 per nm² at 2.51–2.57 Å, Bi–Sb 3.8 per nm² at 2.98–3.28 Å", "structure": {"cell_A": [[8.64, 6.11, 0.0], [-8.64, 6.11, 0.0], [0.0, 0.0, 57.6]], "symbols": "Ga Sb Ga Sb Ga Sb Ga Sb Ga Sb Ga Sb Ga Sb Ga Sb Ga Sb Ga Sb Ga Sb Ga Sb Ga Sb Ga Sb Ga Sb Ga Sb Ga Sb Ga Sb Ga Sb Ga Sb Ga Sb Ga Sb Ga Sb Ga Sb Ga Sb Ga Sb Ga Sb Ga Sb Ga Sb Ga Sb Ga Sb Ga Sb Ga Sb Ga Sb Ga Sb Ga Sb Ga Sb Ga Sb Ga Sb Ga Sb Ga Sb Ga Sb Ga Sb Ga Sb O Bi Se Bi O O Bi Se Bi O O Bi Se Bi O O Bi Se Bi O O Bi Se Bi O O Bi Se Bi O O Bi Se Bi O O Bi Se Bi O O Bi Se Bi O O Bi Se Bi O O Bi Se Bi O O Bi Se Bi O O Bi Se Bi O O Bi Se Bi O O Bi Se Bi O O Bi Se Bi O O Bi Se Bi O O Bi Se Bi O O Bi Se Bi O O Bi Se Bi O O Bi Se Bi O O Bi Se Bi O O Bi Se Bi O O Bi Se Bi O", "substrate_atoms": 88, "positions_from_the_learned_potential_A": [[-0.01, 6.57, 7.34], [-2.17, 7.85, 6.56], [-2.16, 9.14, 8.9], [0.0, 10.68, 9.03], [-4.32, 6.12, 11.17], [-2.16, 7.66, 11.13], [-2.16, 9.16, 13.32], [4.32, 4.58, 13.32], [-4.32, 6.11, 15.48], [-2.16, 7.64, 15.48], [-2.16, 9.16, 17.64], [4.32, 4.58, 17.64], [-4.32, 6.11, 19.8], [-2.16, 7.64, 19.8], [-2.16, 9.16, 21.96], [4.32, 4.58, 21.96], [-4.32, 6.06, 24.18], [-2.17, 7.63, 24.09], [-2.11, 9.11, 26.28], [4.37, 4.54, 26.25], [-4.33, 6.38, 28.56], [-1.99, 7.5, 28.33], [-4.33, 6.57, 7.34], [2.15, 1.74, 6.56], [2.16, 3.03, 8.9], [4.32, 4.57, 9.03], [0.0, 0.01, 11.17], [2.16, 1.55, 11.13], [2.16, 3.05, 13.32], [-0.0, 4.58, 13.32], [0.0, 0.0, 15.48], [2.16, 1.53, 15.48], [2.16, 3.05, 17.64], [-0.0, 4.58, 17.64], [0.0, 0.0, 19.8], [-6.48, 7.64, 19.8], [2.16, 3.05, 21.96], [-0.0, 4.58, 21.96], [-0.03, 12.19, 24.16], [-6.48, 7.57, 24.04], [2.18, 3.11, 26.06], [-0.03, 4.51, 26.17], [-0.09, 0.26, 28.36], [2.11, 1.71, 28.24], [4.31, 6.57, 7.34], [2.15, 7.85, 6.56], [2.16, 9.14, 8.9], [-4.32, 4.57, 9.03], [0.0, 6.12, 11.17], [2.16, 7.66, 11.13], [2.16, 9.16, 13.32], [-0.0, 10.69, 13.32], [0.0, 6.11, 15.48], [2.16, 7.64, 15.48], [2.16, 9.16, 17.64], [-0.0, 10.69, 17.64], [0.0, 6.11, 19.8], [2.16, 7.64, 19.8], [2.16, 9.16, 21.96], [-0.0, 10.69, 21.96], [-0.0, 6.13, 24.1], [2.16, 7.65, 24.14], [2.13, 9.12, 26.37], [-0.0, 10.7, 26.36], [0.21, 5.95, 28.34], [2.16, 7.68, 28.57], [-0.01, 0.46, 7.34], [-2.17, 1.74, 6.56], [-2.16, 3.03, 8.9], [0.0, 4.57, 9.03], [4.32, 6.12, 11.17], [-2.16, 1.55, 11.13], [-2.16, 3.05, 13.32], [-4.32, 4.58, 13.32], [4.32, 6.11, 15.48], [-2.16, 1.53, 15.48], [-2.16, 3.05, 17.64], [-4.32, 4.58, 17.64], [4.32, 6.11, 19.8], [6.48, 7.64, 19.8], [-2.16, 3.05, 21.96], [-4.32, 4.58, 21.96], [4.31, 6.1, 24.13], [6.46, 7.64, 24.09], [-2.26, 3.08, 26.23], [-4.4, 4.62, 26.43], [4.23, 6.13, 28.35], [-2.29, 1.68, 28.43], [-2.83, 6.61, 51.04], [-0.68, 6.64, 50.55], [1.94, 8.49, 50.29], [-3.7, 8.93, 50.24], [-1.51, 8.62, 49.8], [-0.31, 6.54, 48.38], [2.0, 6.71, 48.06], [-3.87, 6.23, 47.77], [-1.06, 8.69, 47.43], [1.09, 8.53, 47.01], [2.5, 6.49, 45.64], [-3.92, 8.63, 45.19], [-1.11, 6.36, 44.98], [1.64, 8.65, 44.78], [3.89, 8.52, 44.33], [-3.4, 8.52, 42.91], [-1.17, 8.63, 42.46], [1.63, 6.36, 42.25], [-4.26, 6.61, 42.05], [-2.01, 6.49, 41.61], [-0.66, 8.52, 40.18], [1.57, 8.63, 39.74], [-4.27, 8.4, 39.52], [-1.52, 6.61, 39.32], [0.73, 6.49, 38.88], [2.08, 8.52, 37.46], [-4.33, 6.59, 37.01], [-1.52, 8.4, 36.8], [1.22, 6.61, 36.6], [3.47, 6.49, 36.15], [-3.88, 6.5, 34.69], [-1.65, 6.55, 34.27], [1.26, 8.45, 34.05], [4.0, 6.68, 33.93], [-2.51, 8.51, 33.54], [-1.15, 6.64, 32.0], [0.97, 6.87, 31.62], [4.14, 8.58, 31.5], [-2.04, 8.55, 31.19], [0.12, 8.73, 30.87], [-2.83, 2.53, 51.04], [-0.68, 2.56, 50.55], [1.94, 4.41, 50.29], [-3.7, 4.86, 50.24], [-1.51, 4.55, 49.8], [-0.31, 2.46, 48.38], [2.0, 2.63, 48.06], [4.77, 8.26, 47.77], [-1.06, 4.62, 47.43], [1.09, 4.46, 47.01], [2.5, 2.41, 45.64], [-3.92, 4.56, 45.19], [-1.11, 2.29, 44.98], [1.64, 4.57, 44.78], [3.89, 4.45, 44.33], [-3.4, 4.45, 42.91], [-1.17, 4.56, 42.46], [1.63, 2.29, 42.25], [4.38, 8.65, 42.05], [-2.01, 2.41, 41.61], [-0.66, 4.45, 40.18], [1.57, 4.56, 39.74], [-4.27, 4.32, 39.52], [-1.52, 2.54, 39.32], [0.73, 2.41, 38.88], [2.08, 4.45, 37.46], [4.31, 8.63, 37.01], [-1.52, 4.32, 36.8], [1.22, 2.54, 36.6], [-5.17, 8.52, 36.15], [4.77, 8.56, 34.78], [-1.29, 2.61, 34.16], [1.12, 4.39, 33.93], [-4.71, 8.53, 33.96], [-2.44, 4.44, 33.35], [-1.08, 2.36, 31.94], [1.67, 3.37, 30.67], [4.06, 4.7, 30.48], [-2.36, 4.14, 31.1], [0.38, 4.97, 30.0], [5.81, 4.57, 51.04], [-0.68, 10.71, 50.55], [-6.7, 6.45, 50.29], [4.94, 6.89, 50.24], [7.13, 6.58, 49.8], [-0.31, 10.61, 48.38], [2.0, 10.78, 48.06], [4.77, 4.19, 47.77], [7.58, 6.66, 47.43], [-7.55, 6.49, 47.01], [-6.15, 4.45, 45.64], [4.72, 6.59, 45.19], [-1.11, 10.43, 44.98], [-7.01, 6.61, 44.78], [-4.75, 6.49, 44.33], [5.24, 6.49, 42.91], [7.47, 6.59, 42.46], [1.63, 10.43, 42.25], [4.38, 4.57, 42.05], [-2.01, 10.56, 41.61], [7.98, 6.49, 40.18], [-7.07, 6.59, 39.74], [4.37, 6.36, 39.52], [-1.52, 10.68, 39.32], [0.73, 10.56, 38.88], [-6.56, 6.49, 37.46], [4.31, 4.56, 37.01], [7.12, 6.36, 36.8], [1.22, 10.68, 36.6], [-5.17, 4.45, 36.15], [4.74, 4.44, 34.7], [-1.65, 10.65, 34.41], [-7.45, 6.37, 34.0], [-4.71, 4.36, 33.89], [6.19, 6.5, 33.55], [-1.15, 10.67, 32.19], [0.96, 10.68, 31.58], [-4.51, 6.16, 31.02], [6.65, 6.56, 31.33], [-0.06, 11.98, 30.18]], "relaxed_positions_A": [[-0.01, 6.57, 7.34], [-2.17, 7.85, 6.56], [-2.16, 9.14, 8.9], [0.0, 10.68, 9.03], [-4.32, 6.12, 11.17], [-2.16, 7.66, 11.13], [-2.16, 9.16, 13.32], [4.32, 4.58, 13.32], [-4.32, 6.11, 15.48], [-2.16, 7.64, 15.48], [-2.16, 9.16, 17.64], [4.32, 4.58, 17.64], [-4.32, 6.11, 19.8], [-2.16, 7.64, 19.8], [-2.16, 9.16, 21.96], [4.32, 4.58, 21.96], [-4.32, 6.06, 24.17], [-2.18, 7.63, 24.1], [-2.11, 9.13, 26.27], [4.37, 4.56, 26.27], [-4.34, 6.38, 28.53], [-1.97, 7.43, 28.29], [-4.33, 6.57, 7.34], [2.15, 1.74, 6.56], [2.16, 3.03, 8.9], [4.32, 4.57, 9.03], [0.0, 0.01, 11.17], [2.16, 1.55, 11.13], [2.16, 3.05, 13.32], [0.0, 4.58, 13.32], [0.0, 0.0, 15.48], [2.16, 1.53, 15.48], [2.16, 3.05, 17.64], [0.0, 4.58, 17.64], [0.0, 0.0, 19.8], [-6.48, 7.64, 19.8], [2.16, 3.05, 21.96], [0.0, 4.58, 21.96], [-0.02, 12.19, 24.15], [-6.47, 7.57, 24.03], [2.19, 3.11, 26.04], [-0.03, 4.47, 26.13], [-0.08, 0.26, 28.36], [2.11, 1.71, 28.23], [4.31, 6.57, 7.34], [2.15, 7.85, 6.56], [2.16, 9.14, 8.9], [-4.32, 4.57, 9.03], [0.0, 6.12, 11.17], [2.16, 7.66, 11.13], [2.16, 9.16, 13.32], [0.0, 10.69, 13.32], [0.0, 6.11, 15.48], [2.16, 7.64, 15.48], [2.16, 9.16, 17.64], [0.0, 10.69, 17.64], [0.0, 6.11, 19.8], [2.16, 7.64, 19.8], [2.16, 9.16, 21.96], [0.0, 10.69, 21.96], [-0.01, 6.14, 24.09], [2.16, 7.64, 24.14], [2.12, 9.12, 26.34], [-0.0, 10.71, 26.36], [0.25, 5.87, 28.3], [2.13, 7.67, 28.55], [-0.01, 0.46, 7.34], [-2.17, 1.74, 6.56], [-2.16, 3.03, 8.9], [0.0, 4.57, 9.03], [4.32, 6.12, 11.17], [-2.16, 1.55, 11.13], [-2.16, 3.05, 13.32], [-4.32, 4.58, 13.32], [4.32, 6.11, 15.48], [-2.16, 1.53, 15.48], [-2.16, 3.05, 17.64], [-4.32, 4.58, 17.64], [4.32, 6.11, 19.8], [6.48, 7.64, 19.8], [-2.16, 3.05, 21.96], [-4.32, 4.58, 21.96], [4.32, 6.1, 24.12], [6.46, 7.62, 24.09], [-2.27, 3.08, 26.19], [-4.42, 4.62, 26.43], [4.25, 6.16, 28.38], [-2.27, 1.74, 28.43], [-2.79, 6.61, 51.06], [-0.64, 6.64, 50.57], [1.98, 8.49, 50.31], [-3.66, 8.93, 50.26], [-1.47, 8.62, 49.82], [-0.27, 6.54, 48.4], [2.04, 6.71, 48.08], [-3.83, 6.23, 47.79], [-1.02, 8.7, 47.45], [1.13, 8.53, 47.03], [2.54, 6.49, 45.66], [-3.87, 8.63, 45.21], [-1.07, 6.36, 45.0], [1.68, 8.65, 44.8], [3.93, 8.53, 44.35], [-3.36, 8.53, 42.93], [-1.13, 8.63, 42.48], [1.67, 6.36, 42.27], [-4.22, 6.62, 42.07], [-1.97, 6.49, 41.62], [-0.62, 8.53, 40.2], [1.61, 8.63, 39.76], [-4.22, 8.4, 39.54], [-1.48, 6.62, 39.34], [0.77, 6.49, 38.9], [2.12, 8.53, 37.48], [-4.29, 6.6, 37.03], [-1.48, 8.4, 36.82], [1.26, 6.62, 36.62], [3.52, 6.49, 36.17], [-3.84, 6.51, 34.71], [-1.63, 6.61, 34.24], [1.25, 8.46, 34.04], [4.01, 6.69, 33.93], [-2.5, 8.54, 33.58], [-1.14, 6.66, 31.95], [0.98, 6.95, 31.54], [4.15, 8.62, 31.52], [-2.13, 8.49, 31.08], [0.08, 8.79, 30.84], [-2.79, 2.54, 51.06], [-0.64, 2.57, 50.57], [1.98, 4.42, 50.31], [-3.66, 4.86, 50.26], [-1.47, 4.55, 49.82], [-0.27, 2.47, 48.4], [2.04, 2.64, 48.08], [4.82, 8.27, 47.79], [-1.02, 4.62, 47.45], [1.13, 4.46, 47.03], [2.54, 2.42, 45.66], [-3.87, 4.56, 45.21], [-1.07, 2.29, 45.0], [1.68, 4.58, 44.8], [3.93, 4.45, 44.35], [-3.36, 4.45, 42.93], [-1.13, 4.56, 42.48], [1.67, 2.29, 42.27], [4.42, 8.65, 42.07], [-1.97, 2.42, 41.62], [-0.62, 4.45, 40.2], [1.61, 4.56, 39.76], [-4.22, 4.33, 39.54], [-1.48, 2.54, 39.34], [0.77, 2.42, 38.9], [2.12, 4.45, 37.48], [4.35, 8.63, 37.03], [-1.48, 4.33, 36.82], [1.26, 2.54, 36.62], [-5.13, 8.53, 36.17], [4.75, 8.57, 34.8], [-1.23, 2.66, 34.13], [1.13, 4.37, 33.99], [-4.69, 8.52, 33.98], [-2.41, 4.44, 33.35], [-1.06, 2.37, 31.93], [1.68, 3.36, 30.67], [4.07, 4.74, 30.52], [-2.32, 4.14, 31.07], [0.4, 4.93, 29.98], [5.85, 4.57, 51.06], [-0.64, 10.71, 50.57], [-6.66, 6.45, 50.31], [4.98, 6.9, 50.26], [7.17, 6.59, 49.82], [-0.27, 10.61, 48.4], [2.04, 10.78, 48.08], [4.82, 4.19, 47.79], [7.62, 6.66, 47.45], [-7.51, 6.5, 47.03], [-6.1, 4.45, 45.66], [4.77, 6.6, 45.21], [-1.07, 10.44, 45.0], [-6.96, 6.62, 44.8], [-4.71, 6.49, 44.35], [5.28, 6.49, 42.93], [7.51, 6.6, 42.48], [1.67, 10.44, 42.27], [4.42, 4.58, 42.07], [-1.97, 10.56, 41.62], [8.02, 6.49, 40.2], [-7.03, 6.6, 39.76], [4.42, 6.36, 39.54], [-1.48, 10.69, 39.34], [0.77, 10.56, 38.9], [-6.52, 6.49, 37.48], [4.35, 4.56, 37.03], [7.16, 6.36, 36.82], [1.26, 10.69, 36.62], [-5.13, 4.45, 36.17], [4.74, 4.44, 34.73], [-1.65, 10.65, 34.4], [-7.38, 6.42, 34.07], [-4.68, 4.36, 33.89], [6.16, 6.49, 33.56], [-1.11, 10.76, 32.23], [0.93, 10.69, 31.58], [-4.42, 6.25, 31.04], [6.64, 6.57, 31.33], [-0.08, 11.96, 30.17]], "largest_force_eV_per_A": 0.054}, "notes_on_the_results": {"warnings": ["The joined cell has rearranged, moving an atom of Bi in Bi₂O₂Se by 1.3 Å, and another search could end elsewhere.", "The crystals have begun to react or mix, and the values include that. These atoms have lost at least half of their shortest bonds to their own crystal, and are bonded to the other: 1 Bi of Bi₂O₂Se (from O to Sb).", "The comparison with measurements had no search of the whole zone, and took every spin–orbit shift from r²SCAN, so it doesn't test how the edges of Bi₂O₂Se are found here."], "why_null": "Values of valence_offset_eV, conduction_offset_eV, interface_dipole_eV and alignment that aren't known to be sound are left out."}, "run_times": ["structure search with the learned potential PET-MAD and D3 (208 atoms): 385 s on 16 vCPUs (AMD EPYC).", "r²SCAN+rVV10 potentials and edges of a bulk crystal in our DFT code, 2 runs (2 to 5 atoms): 4 to 5 s each on 16 vCPUs (AMD EPYC).", "HSE06 band edges of a bulk crystal in our DFT code, 2 runs (2 to 5 atoms): 6 to 8 s each on 16 vCPUs (AMD EPYC).", "r²SCAN+rVV10 relaxation of a slab in our DFT code, 3 runs (88 to 208 atoms): 80 to 726 s each on 16 vCPUs (AMD EPYC, Intel Xeon).", "r²SCAN+rVV10 single point of a slab in our DFT code, 3 runs (88 to 208 atoms): 58 to 461 s each on 16 vCPUs (Intel Xeon).", "HSE06 band edges of GaSb, at listed points and over the zone, in our DFT code (2 atoms): 11 s on 16 vCPUs (AMD EPYC).", "HSE06 band edges of Bi₂O₂Se, at listed points and over the zone, in our DFT code (5 atoms): 14 s on 16 vCPUs (AMD EPYC).", "HSE06 band edges of Bi₂O₂Se over the zone, without and with spin–orbit coupling, each started from r²SCAN, in our DFT code (5 atoms): 34 s on 16 vCPUs (Intel Xeon)."]}